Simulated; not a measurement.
{"material": "amorphous Ge₃₀Si₁₀Sb₉Se₅₁", "family": "chalcogenide glasses", "design": {"Ge": 30, "As": 0, "Sb": 9, "Si": 10, "Ga": 0, "chalcogens": {"Se": 100}}, "nominal_atomic_percent": {"Ge": 30, "Si": 10, "Sb": 9, "Se": 51.0}, "method": "One small cell of this glass, which a learned potential quenched from the melt. r²SCAN-D3 in the DFT code relaxed the atoms without spin, in a cell whose volume the potential had set, and HSE06 was run on the result. A gap lies between a cell's highest filled and lowest empty levels at Γ. The gap without tail states leaves about four orbitals per hundred atoms out of each band. The formation energy is from the elements' crystals, with no correction. The quench is many orders of magnitude faster than any real melt's, and the glass has no hydrogen or pores, so a deposited film may be denser or lighter. This composition may crystallise or unmix when it is really melted. In tests r²SCAN-D3 lowered the potential's resting cells by 20 to 75 meV/atom, so the potential's structures are approximate.", "check_against_measurements": "None of these values has been checked against measurements.", "atoms_in_the_cell": {"Ge": 24, "Sb": 8, "Se": 41, "Si": 8}, "shows_crystalline_order": false, "formation_energy_ev_per_atom": -0.153, "r2scan_gap_ev": 0.662, "r2scan_gap_without_tail_states_ev": 1.529, "hse06_gap_ev": 0.891, "hse06_gap_without_tail_states_ev": 1.905, "relaxation": {"converged": true, "steps": 24, "energy_change_ev": -2.945, "largest_force_left_ev_per_angstrom": 0.058}, "structure_from_the_learned_potential": {"cubic_cell_side_angstrom": 13.268, "positions_angstrom": {"Ge": [[5.132, 10.263, 8.792], [7.305, 11.975, 1.518], [9.646, 6.804, 9.161], [11.378, 6.357, 2.741], [0.049, 7.567, 8.047], [7.543, 3.761, 5.881], [0.123, 11.152, 9.086], [12.424, 3.512, 1.262], [3.072, 8.778, 2.45], [6.554, 8.685, 7.375], [8.313, 11.524, 9.48], [6.473, 11.995, 12.39], [8.783, 9.991, 2.022], [5.487, 6.565, 6.678], [10.821, 11.313, 1.194], [8.8, 9.842, 4.497], [8.985, 8.882, 7.949], [11.94, 5.811, 9.037], [3.636, 6.184, 13.168], [4.713, 4.416, 7.825], [6.808, 12.276, 5.486], [4.16, 12.89, 12.445], [2.485, 1.043, 9.524], [11.109, 8.702, 11.76]], "Sb": [[5.408, 3.376, 1.787], [10.132, 1.092, 11.955], [2.505, 5.074, 10.856], [0.214, 8.839, 10.408], [11.642, 1.08, 7.286], [2.505, 12.081, 1.171], [12.413, 9.104, 6.056], [12.294, 0.347, 10.017]], "Se": [[2.265, 4.472, 7.438], [3.667, 12.013, 4.855], [11.865, 8.21, 0.873], [8.087, 4.949, 8.395], [9.37, 0.083, 1.546], [5.408, 2.666, 6.347], [2.955, 12.159, 10.484], [7.764, 0.293, 10.964], [9.985, 3.537, 10.993], [0.36, 0.319, 1.033], [2.314, 2.068, 3.78], [0.569, 5.565, 2.303], [9.283, 7.187, 11.471], [9.099, 1.317, 7.882], [6.704, 5.802, 4.797], [6.421, 9.672, 5.131], [5.683, 0.869, 2.725], [1.852, 10.686, 7.394], [0.736, 2.176, 10.656], [9.273, 11.954, 5.462], [10.356, 4.793, 1.203], [11.946, 2.459, 3.51], [9.931, 8.007, 5.758], [6.688, 10.091, 10.847], [6.336, 12.309, 8.017], [10.335, 10.938, 12.024], [1.855, 1.184, 7.168], [11.633, 3.822, 7.551], [4.519, 2.316, 9.886], [3.411, 7.562, 5.86], [3.188, 3.027, 0.339], [3.386, 7.283, 9.607], [0.074, 5.603, 11.84], [2.191, 8.281, 0.042], [5.733, 7.031, 12.359], [5.026, 9.951, 1.397], [13.249, 12.414, 4.568], [8.105, 7.669, 1.821], [6.644, 2.747, 12.871], [4.439, 6.607, 2.412], [11.414, 10.853, 7.701]], "Si": [[5.941, 7.878, 1.17], [2.283, 6.741, 7.669], [9.704, 3.327, 8.746], [0.394, 6.879, 0.443], [0.358, 1.003, 3.231], [1.76, 12.481, 6.036], [4.618, 1.963, 12.171], [3.517, 0.244, 3.124]]}}, "structure_relaxed_by_dft": {"cubic_cell_side_angstrom": 13.268, "positions_angstrom": {"Ge": [[5.109, 10.494, 8.685], [7.032, 11.635, 1.602], [9.684, 6.585, 8.865], [10.844, 6.033, 2.299], [12.972, 7.674, 7.888], [7.459, 3.872, 5.838], [13.062, 11.381, 9.519], [12.385, 3.348, 1.052], [3.063, 8.917, 2.292], [6.464, 8.789, 7.33], [8.599, 11.061, 9.36], [6.654, 11.717, 12.353], [8.713, 9.77, 1.824], [5.268, 6.839, 6.431], [10.902, 10.881, 1.088], [8.827, 9.923, 4.287], [8.866, 8.731, 7.934], [12.007, 5.478, 8.782], [3.263, 5.846, 0.12], [4.678, 4.886, 7.802], [7.0, 12.331, 5.511], [4.383, 12.773, 12.625], [2.372, 0.932, 9.939], [10.944, 8.499, 11.507]], "Sb": [[5.749, 3.558, 1.889], [9.756, 0.932, 12.494], [3.514, 5.361, 10.163], [0.059, 8.712, 10.347], [11.635, 0.988, 7.206], [3.052, 12.244, 1.679], [12.343, 9.645, 6.167], [11.926, 0.801, 10.153]], "Se": [[2.125, 4.904, 7.858], [3.956, 12.332, 5.377], [11.611, 7.987, 0.556], [7.97, 4.821, 8.382], [9.339, 12.995, 1.468], [5.373, 2.907, 6.789], [2.871, 12.075, 10.865], [7.843, 0.096, 10.976], [10.491, 3.299, 10.522], [0.871, 0.295, 1.22], [2.439, 2.283, 4.098], [0.264, 5.534, 2.1], [9.214, 6.917, 11.21], [9.069, 1.227, 7.679], [6.715, 5.949, 4.796], [6.497, 9.808, 5.077], [6.042, 1.4, 3.415], [1.579, 10.859, 7.706], [0.664, 2.183, 10.999], [9.476, 12.072, 4.961], [10.053, 4.226, 0.988], [12.035, 2.373, 3.367], [10.001, 8.316, 5.728], [6.62, 9.88, 10.729], [6.745, 12.264, 8.015], [10.268, 10.753, 11.914], [1.822, 1.329, 7.604], [11.279, 3.939, 6.885], [4.374, 2.255, 10.192], [3.107, 7.774, 5.688], [3.47, 2.947, 0.735], [3.355, 7.901, 9.49], [0.25, 5.68, 11.568], [2.033, 8.345, 0.051], [5.59, 6.204, 12.413], [5.057, 9.596, 0.913], [0.285, 12.571, 4.748], [8.028, 7.439, 1.623], [6.828, 2.622, 12.962], [4.272, 6.513, 2.42], [11.239, 11.409, 7.814]], "Si": [[5.846, 7.476, 1.012], [2.089, 7.273, 7.651], [9.686, 3.271, 8.419], [0.3, 6.816, 0.19], [0.607, 1.124, 3.336], [1.916, 12.662, 6.366], [4.752, 1.858, 12.424], [3.913, 0.603, 3.607]]}}, "run_times": ["a learned potential's quench at 0.5 K/ps in LAMMPS, 4 melts to a run, 4 runs (400 atoms): 6,892 to 6,969 s each on 4 vCPUs (AMD EPYC).", "a learned potential's quench of 6 small cells in LAMMPS (81 atoms): 243 s on 4 vCPUs (AMD EPYC).", "r²SCAN-D3 relaxation, 6 runs (78 to 81 atoms): 151 to 365 s each on 16 vCPUs (AMD EPYC, Intel Xeon).", "r²SCAN-D3 single point, 6 runs (78 to 81 atoms): 13 to 43 s each on 16 vCPUs (AMD EPYC, Intel Xeon).", "HSE06 single point, 6 runs (78 to 81 atoms): 38 to 47 s each on 16 vCPUs (AMD EPYC, Intel Xeon)."]}